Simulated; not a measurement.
{"material": "R3m BaTiO₃(11-20) on Pnnm InS(010)", "family": "junctions of semiconductors and insulators", "design": {"substrate": "InS", "film": "BaTiO3 R3m", "fit": 1}, "method": "One abrupt interface between two stoichiometric slabs in vacuum, at 0 K, with the film strained to the substrate. Indices are on the axes of each space group's standard setting. Each crystal was relaxed beforehand in r²SCAN+rVV10 in VASP. The learned potential PET-MAD ranked its faces and endings, and with D3 chose the arrangement, and but for magnetic metals and some other magnets set the film's thinning and inner displacements and each slab's far face, which DFT holds as they are. r²SCAN+rVV10 in our DFT code (PAW, 480 eV, dipole correction) relaxed up to 6 Å on each side of the interface, and the same atoms of each slab alone, for up to three pairs of endings. The values are those of the pair with the highest work of separation less the cost of its two cuts, which is the potential's less what the bare slabs gain in DFT. Band edges are those of the unstrained bulk crystals in HSE06, plus any spin–orbit shift from r²SCAN in VASP, lined up by the atoms' potentials in each slab's middle, and followed to the interface along any field there.", "check_against_measurements": {"summary": "The valence offsets were compared with published measurements on 103 pairs, whatever face was measured, and the conduction offsets on 40, many of them derived from measured gaps. They were 0.91 and 0.93 eV off (root mean square). Half of the valence offsets were within 0.38 eV, but 19 missed by over 1 eV, and the worst by 3.9 eV. Sorted afterwards, those with a face that is said to be made neutral by a partly filled plane, or with a warning of a field, did no better than predicting no change, and those with a gap of over 6 eV were about 1.2 eV off. The work and the dipole are unchecked. About a fifth of the library was added after this comparison: most of its magnets, ordered alloys and semimetals, every crystal of over 24 atoms, and those with Pr, Nd or a noble gas.", "properties": {"valence offset": {"bar": "missed, with a mean error in a change of 0.92 eV, against a bar of 0.35 and 1.76 for predicting no change", "least_change_taken_as_resolved": "0.95 eV"}, "conduction offset": {"bar": "missed, with a mean error in a change of 0.70 eV, against a bar of 0.35 and 1.42 for predicting no change", "least_change_taken_as_resolved": "0.95 eV"}}}, "warnings": ["Nothing tests how far the two crystals would react in time, or whether this interface could be grown. Other faces, endings or oxygen contents can give very different values."], "caution": "Some of these results are doubtful; see the notes after them.", "substrate": {"formula": "InS", "space_group": "Pnnm", "lattice_lengths_A": [4.488, 10.7, 3.954], "face": "(010)", "cells_in_the_ending": 1, "outer_planes_before_relaxing": "S, In at 0.4 Å, In at 2.9 Å", "on_the_relaxed_bare_face": "each element's outermost atom lies at a depth of 0.0 Å for S and 1.0 Å for In", "hse06_gap_eV": 1.89, "r2scan_rvv10_gap_without_spin_orbit_coupling_eV": 1.48, "spin_orbit_coupling_included": true, "bare_ionisation_energy_eV": 6.98, "bare_electron_affinity_eV": 5.09}, "film": {"formula": "BaTiO3", "space_group": "R3m", "lattice_lengths_A": [5.654, 5.654, 6.944], "face": "(11-20)", "cells_in_the_ending": 1, "outer_planes_before_relaxing": "O, BaTiO at 1.4 Å, O₂ at 2.8 Å (the cut goes through a plane of O₂, and leaves it partly filled, with O)", "on_the_relaxed_bare_face": "each element's outermost atom lies at a depth of 0.0 Å for O, 1.1 Å for Ba and 1.2 Å for Ti", "note": "The lattice lengths are the unstrained crystal's, and the bare levels the strained film's.", "hse06_gap_eV": 3.67, "r2scan_rvv10_gap_without_spin_orbit_coupling_eV": 2.6, "spin_orbit_coupling_included": true, "bare_ionisation_energy_eV": 7.11, "bare_electron_affinity_eV": 3.44}, "fit": "4 cells of BaTiO₃(11-20) on 5 of InS(010), with [1-10-1] along [001], in 88.7 Å² and 240 atoms; the film is strained by −0.9% and −1.2% in the plane and +1.1% along its normal", "values": {"valence_offset_eV": -2.5, "conduction_offset_eV": -0.72, "work_of_separation_J_per_m2": 1.03, "shortest_distance_across_A": 2.13, "interface_dipole_eV": -2.37, "alignment": "staggered (type II), with the lower conduction edge in BaTiO₃ and the higher valence edge in InS"}, "standard_errors": {}, "definitions": {"valence_offset_eV": "The film's valence edge less the substrate's.", "conduction_offset_eV": "The film's conduction edge less the substrate's.", "work_of_separation_J_per_m2": "The energy to part the interface into two relaxed slabs, with the film still strained.", "shortest_distance_across_A": "The shortest distance between an atom of the substrate and one of the film.", "interface_dipole_eV": "How far joining raises the film's levels against the substrate's, from where a common vacuum level puts them."}, "search": ["the learned potential PET-MAD, with D3's dispersion, relaxed 32 placings, and has a work of separation of 1.07 J/m² for this one", "InS ends, before relaxing and in one cell of its face, in S, In at 0.4 Å, In at 2.9 Å", "BaTiO₃ ends, before relaxing and in one cell of its face, in O, BaTiO at 1.4 Å, O₂ at 2.8 Å (the cut goes through a plane of O₂, and leaves it partly filled, with O)"], "other_endings": [], "bonding": "shortest distance across 2.13 Å (O–In, the film's atom first); contacts within 1.17 times their covalent radii and 0.7 Å of both atoms' shortest: O–In 4.5 per nm² at 2.13–2.26 Å, Ti–S 1.1 per nm² at 2.63 Å, Ba–S 5.6 per nm² at 2.99–3.28 Å, Ba–In 1.1 per nm² at 3.69 Å", "structure": {"cell_A": [[3.954, 0.0, 0.0], [0.0, 22.438, 0.0], [0.0, 0.0, 60.48]], "symbols": "S In In S S In In S S In In S S In In S S In In S S In In S S In In S S In In S S In In S S In In S S In In S S In In S S In In S S In In S S In In S S In In S S In In S S In In S S In In S S In In S S In In S S In In S S In In S S In In S S In In S O Ba Ti O O O Ba Ti O O O Ba Ti O O O Ba Ti O O O Ba Ti O O O Ba Ti O O O Ba Ti O O O Ba Ti O O O Ba Ti O O O Ba Ti O O O Ba Ti O O O Ba Ti O O O Ba Ti O O O Ba Ti O O O Ba Ti O O O Ba Ti O O O Ba Ti O O O Ba Ti O O O Ba Ti O O O Ba Ti O O O Ba Ti O O O Ba Ti O O O Ba Ti O O O Ba Ti O O O Ba Ti O O O Ba Ti O O O Ba Ti O O O Ba Ti O O", "substrate_atoms": 100, "positions_from_the_learned_potential_A": [[1.96, 1.84, 6.98], [3.94, 0.79, 7.96], [0.0, 3.92, 10.39], [1.98, 2.33, 10.72], [0.0, 0.08, 12.82], [1.98, 1.68, 13.18], [1.98, 2.8, 15.73], [0.0, 4.4, 16.09], [1.98, 2.16, 18.17], [0.0, 0.56, 18.53], [0.0, 3.93, 21.08], [1.98, 2.33, 21.44], [0.0, 0.08, 23.52], [1.98, 1.68, 23.88], [1.98, 2.8, 26.43], [0.0, 4.4, 26.79], [2.03, 2.16, 28.88], [0.05, 0.57, 29.3], [0.25, 4.18, 31.9], [2.22, 2.71, 32.35], [1.96, 6.33, 6.98], [3.94, 5.27, 7.96], [0.0, 8.41, 10.39], [1.98, 6.82, 10.72], [0.0, 4.57, 12.82], [1.98, 6.17, 13.18], [1.98, 7.29, 15.73], [0.0, 8.89, 16.09], [1.98, 6.65, 18.17], [0.0, 5.05, 18.53], [0.0, 8.42, 21.08], [1.98, 6.82, 21.44], [0.0, 4.57, 23.52], [1.98, 6.17, 23.88], [1.98, 7.29, 26.43], [0.0, 8.89, 26.79], [1.98, 6.67, 28.9], [0.0, 5.08, 29.27], [2.73, 9.0, 31.61], [0.71, 8.21, 32.97], [1.96, 10.81, 6.98], [3.94, 9.76, 7.96], [0.0, 12.9, 10.39], [1.98, 11.3, 10.72], [0.0, 9.06, 12.82], [1.98, 10.66, 13.18], [1.98, 11.78, 15.73], [0.0, 13.38, 16.09], [1.98, 11.13, 18.17], [0.0, 9.54, 18.53], [0.0, 12.9, 21.08], [1.98, 11.3, 21.44], [0.0, 9.06, 23.52], [1.98, 10.66, 23.88], [1.98, 11.78, 26.43], [0.0, 13.38, 26.79], [1.84, 11.18, 28.85], [3.81, 9.57, 29.15], [0.31, 12.98, 31.86], [2.32, 11.4, 32.39], [1.96, 15.3, 6.98], [3.94, 14.25, 7.96], [0.0, 17.39, 10.39], [1.98, 15.79, 10.72], [0.0, 13.55, 12.82], [1.98, 15.15, 13.18], [1.98, 16.27, 15.73], [0.0, 17.87, 16.09], [1.98, 15.62, 18.17], [0.0, 14.02, 18.53], [0.0, 17.39, 21.08], [1.98, 15.79, 21.44], [0.0, 13.55, 23.52], [1.98, 15.15, 23.88], [1.98, 16.27, 26.43], [0.0, 17.87, 26.79], [2.03, 15.55, 28.79], [0.06, 13.96, 29.25], [0.32, 17.05, 31.69], [2.3, 15.48, 31.83], [1.96, 19.79, 6.98], [3.94, 18.74, 7.96], [0.0, 21.87, 10.39], [1.98, 20.28, 10.72], [0.0, 18.04, 12.82], [1.98, 19.63, 13.18], [1.98, 20.75, 15.73], [0.0, 22.35, 16.09], [1.98, 20.11, 18.17], [0.0, 18.51, 18.53], [0.0, 21.88, 21.08], [1.98, 20.28, 21.44], [0.0, 18.04, 23.52], [1.98, 19.63, 23.88], [1.98, 20.75, 26.43], [0.0, 22.35, 26.79], [2.04, 20.07, 28.85], [0.06, 18.47, 29.28], [0.28, 21.74, 31.82], [2.25, 20.19, 32.13], [0.41, 11.02, 53.5], [2.38, 9.63, 52.46], [0.39, 12.22, 52.24], [2.39, 12.59, 52.34], [0.41, 11.1, 50.83], [0.41, 13.98, 50.95], [2.37, 12.43, 49.44], [0.35, 15.14, 49.5], [2.4, 9.68, 49.49], [0.41, 13.91, 48.08], [0.41, 11.1, 48.03], [2.36, 9.6, 46.62], [0.35, 12.33, 46.62], [2.41, 12.48, 46.62], [0.41, 11.1, 45.22], [0.41, 13.91, 45.17], [2.36, 12.41, 43.76], [0.35, 15.13, 43.76], [2.41, 9.67, 43.77], [0.41, 13.91, 42.36], [0.41, 11.1, 42.32], [2.36, 9.6, 40.91], [0.35, 12.33, 40.91], [2.41, 12.48, 40.91], [0.42, 11.1, 39.5], [0.41, 13.91, 39.45], [2.36, 12.39, 38.11], [0.31, 15.2, 38.12], [2.42, 9.66, 38.02], [0.43, 13.93, 36.67], [0.45, 11.01, 36.53], [2.41, 9.66, 35.24], [0.33, 12.62, 35.41], [2.43, 12.46, 35.39], [0.42, 13.62, 33.86], [0.41, 5.41, 53.5], [2.38, 4.02, 52.46], [0.39, 6.62, 52.24], [2.39, 6.98, 52.34], [0.41, 5.49, 50.83], [0.41, 8.37, 50.95], [2.37, 6.82, 49.44], [0.35, 9.53, 49.5], [2.4, 4.07, 49.49], [0.41, 8.3, 48.08], [0.41, 5.49, 48.03], [2.36, 3.99, 46.62], [0.35, 6.72, 46.62], [2.41, 6.87, 46.62], [0.41, 5.49, 45.22], [0.41, 8.3, 45.17], [2.36, 6.8, 43.76], [0.35, 9.52, 43.76], [2.41, 4.06, 43.77], [0.41, 8.3, 42.36], [0.41, 5.49, 42.32], [2.36, 3.99, 40.91], [0.35, 6.72, 40.91], [2.41, 6.87, 40.91], [0.42, 5.46, 39.49], [0.43, 8.26, 39.41], [2.38, 6.81, 38.0], [0.39, 9.51, 37.99], [2.42, 4.05, 38.04], [0.44, 8.3, 36.57], [0.44, 5.45, 36.57], [2.35, 3.97, 35.19], [0.35, 6.57, 35.07], [2.47, 6.85, 35.14], [0.37, 5.22, 33.84], [0.41, 22.24, 53.5], [2.38, 20.85, 52.46], [0.39, 1.01, 52.24], [2.39, 1.38, 52.34], [0.41, 22.32, 50.83], [0.41, 2.76, 50.95], [2.37, 1.21, 49.44], [0.35, 3.92, 49.5], [2.4, 20.9, 49.49], [0.41, 2.69, 48.08], [0.41, 22.32, 48.03], [2.36, 20.82, 46.62], [0.35, 1.11, 46.62], [2.41, 1.26, 46.62], [0.41, 22.32, 45.22], [0.41, 2.69, 45.17], [2.36, 1.19, 43.76], [0.35, 3.91, 43.76], [2.41, 20.89, 43.77], [0.41, 2.69, 42.36], [0.41, 22.32, 42.32], [2.36, 20.82, 40.91], [0.35, 1.11, 40.91], [2.41, 1.26, 40.91], [0.41, 22.28, 39.51], [0.42, 2.65, 39.42], [2.36, 1.21, 38.1], [0.35, 3.95, 38.05], [2.4, 20.89, 38.08], [0.41, 2.69, 36.6], [0.4, 22.27, 36.65], [2.35, 20.89, 35.12], [0.34, 1.06, 35.33], [2.39, 1.28, 35.34], [0.37, 22.4, 33.88], [0.41, 16.63, 53.5], [2.38, 15.24, 52.46], [0.39, 17.83, 52.24], [2.39, 18.2, 52.34], [0.41, 16.71, 50.83], [0.41, 19.59, 50.95], [2.37, 18.04, 49.44], [0.35, 20.75, 49.5], [2.4, 15.29, 49.49], [0.41, 19.52, 48.08], [0.41, 16.71, 48.03], [2.36, 15.21, 46.62], [0.35, 17.94, 46.62], [2.41, 18.09, 46.62], [0.41, 16.71, 45.22], [0.41, 19.52, 45.17], [2.36, 18.01, 43.76], [0.35, 20.74, 43.76], [2.41, 15.28, 43.77], [0.41, 19.52, 42.36], [0.41, 16.71, 42.32], [2.36, 15.21, 40.91], [0.35, 17.94, 40.91], [2.41, 18.09, 40.91], [0.41, 16.68, 39.49], [0.41, 19.47, 39.43], [2.35, 18.04, 38.09], [0.34, 20.77, 38.08], [2.42, 15.29, 38.08], [0.4, 19.58, 36.6], [0.41, 16.65, 36.61], [2.35, 15.3, 34.86], [0.35, 17.97, 35.39], [2.38, 18.21, 35.37], [0.39, 17.17, 33.79]], "relaxed_positions_A": [[1.96, 1.84, 6.98], [3.94, 0.79, 7.96], [0.0, 3.92, 10.39], [1.98, 2.33, 10.72], [0.0, 0.08, 12.82], [1.98, 1.68, 13.18], [1.98, 2.8, 15.73], [0.0, 4.4, 16.09], [1.98, 2.16, 18.17], [0.0, 0.56, 18.53], [0.0, 3.93, 21.08], [1.98, 2.33, 21.44], [0.0, 0.08, 23.52], [1.98, 1.68, 23.88], [1.98, 2.8, 26.43], [0.0, 4.4, 26.79], [2.02, 2.17, 28.89], [0.05, 0.56, 29.28], [0.22, 4.11, 31.88], [2.18, 2.66, 32.41], [1.96, 6.33, 6.98], [3.94, 5.27, 7.96], [0.0, 8.41, 10.39], [1.98, 6.82, 10.72], [0.0, 4.57, 12.82], [1.98, 6.17, 13.18], [1.98, 7.29, 15.73], [0.0, 8.89, 16.09], [1.98, 6.65, 18.17], [0.0, 5.05, 18.53], [0.0, 8.42, 21.08], [1.98, 6.82, 21.44], [0.0, 4.57, 23.52], [1.98, 6.17, 23.88], [1.98, 7.29, 26.43], [0.0, 8.89, 26.79], [1.96, 6.67, 28.91], [-0.01, 5.07, 29.25], [2.73, 9.0, 31.62], [0.7, 8.19, 33.02], [1.96, 10.81, 6.98], [3.94, 9.76, 7.96], [0.0, 12.9, 10.39], [1.98, 11.3, 10.72], [0.0, 9.06, 12.82], [1.98, 10.66, 13.18], [1.98, 11.78, 15.73], [0.0, 13.38, 16.09], [1.98, 11.13, 18.17], [0.0, 9.54, 18.53], [0.0, 12.9, 21.08], [1.98, 11.3, 21.44], [0.0, 9.06, 23.52], [1.98, 10.66, 23.88], [1.98, 11.78, 26.43], [0.0, 13.38, 26.79], [1.86, 11.18, 28.87], [3.83, 9.57, 29.15], [0.31, 12.96, 31.85], [2.31, 11.37, 32.46], [1.96, 15.3, 6.98], [3.94, 14.25, 7.96], [0.0, 17.39, 10.39], [1.98, 15.79, 10.72], [0.0, 13.55, 12.82], [1.98, 15.15, 13.18], [1.98, 16.27, 15.73], [0.0, 17.87, 16.09], [1.98, 15.62, 18.17], [0.0, 14.02, 18.53], [0.0, 17.39, 21.08], [1.98, 15.79, 21.44], [0.0, 13.55, 23.52], [1.98, 15.15, 23.88], [1.98, 16.27, 26.43], [0.0, 17.87, 26.79], [2.03, 15.55, 28.8], [0.07, 13.96, 29.24], [0.31, 17.02, 31.67], [2.28, 15.43, 31.87], [1.96, 19.79, 6.98], [3.94, 18.74, 7.96], [0.0, 21.87, 10.39], [1.98, 20.28, 10.72], [0.0, 18.04, 12.82], [1.98, 19.63, 13.18], [1.98, 20.75, 15.73], [0.0, 22.35, 16.09], [1.98, 20.11, 18.17], [0.0, 18.51, 18.53], [0.0, 21.88, 21.08], [1.98, 20.28, 21.44], [0.0, 18.04, 23.52], [1.98, 19.63, 23.88], [1.98, 20.75, 26.43], [0.0, 22.35, 26.79], [2.03, 20.08, 28.87], [0.06, 18.47, 29.26], [0.26, 21.7, 31.81], [2.23, 20.15, 32.19], [0.42, 11.04, 53.51], [2.38, 9.65, 52.46], [0.4, 12.24, 52.25], [2.4, 12.61, 52.34], [0.42, 11.12, 50.83], [0.42, 13.99, 50.95], [2.38, 12.45, 49.44], [0.36, 15.16, 49.5], [2.41, 9.69, 49.49], [0.42, 13.92, 48.08], [0.42, 11.12, 48.04], [2.37, 9.61, 46.62], [0.36, 12.34, 46.62], [2.42, 12.49, 46.63], [0.42, 11.12, 45.22], [0.42, 13.92, 45.18], [2.37, 12.42, 43.77], [0.36, 15.15, 43.77], [2.42, 9.69, 43.77], [0.42, 13.92, 42.36], [0.42, 11.12, 42.32], [2.37, 9.61, 40.91], [0.36, 12.34, 40.91], [2.42, 12.49, 40.91], [0.43, 11.11, 39.51], [0.43, 13.91, 39.47], [2.37, 12.39, 38.11], [0.32, 15.2, 38.12], [2.42, 9.66, 38.05], [0.44, 13.92, 36.68], [0.46, 11.0, 36.55], [2.43, 9.65, 35.24], [0.35, 12.61, 35.41], [2.44, 12.46, 35.43], [0.42, 13.61, 33.88], [0.42, 5.43, 53.51], [2.38, 4.04, 52.46], [0.4, 6.63, 52.25], [2.4, 7.0, 52.34], [0.42, 5.51, 50.83], [0.42, 8.38, 50.95], [2.38, 6.84, 49.44], [0.36, 9.55, 49.5], [2.41, 4.08, 49.49], [0.42, 8.31, 48.08], [0.42, 5.51, 48.04], [2.37, 4.0, 46.62], [0.36, 6.73, 46.62], [2.42, 6.88, 46.63], [0.42, 5.51, 45.22], [0.42, 8.31, 45.18], [2.37, 6.81, 43.77], [0.36, 9.54, 43.77], [2.42, 4.08, 43.77], [0.42, 8.31, 42.36], [0.42, 5.51, 42.32], [2.37, 4.0, 40.91], [0.36, 6.73, 40.91], [2.42, 6.88, 40.91], [0.43, 5.47, 39.51], [0.43, 8.27, 39.44], [2.39, 6.81, 38.0], [0.41, 9.52, 37.99], [2.42, 4.05, 38.06], [0.45, 8.3, 36.6], [0.45, 5.44, 36.6], [2.36, 3.96, 35.2], [0.35, 6.56, 35.05], [2.48, 6.84, 35.17], [0.37, 5.2, 33.86], [0.42, 22.26, 53.51], [2.38, 20.87, 52.46], [0.4, 1.02, 52.25], [2.4, 1.39, 52.34], [0.42, 22.34, 50.83], [0.42, 2.77, 50.95], [2.38, 1.23, 49.44], [0.36, 3.94, 49.5], [2.41, 20.91, 49.49], [0.42, 2.7, 48.08], [0.42, 22.34, 48.04], [2.37, 20.83, 46.62], [0.36, 1.12, 46.62], [2.42, 1.27, 46.63], [0.42, 22.34, 45.22], [0.42, 2.7, 45.18], [2.37, 1.2, 43.77], [0.36, 3.93, 43.77], [2.42, 20.91, 43.77], [0.42, 2.7, 42.36], [0.42, 22.34, 42.32], [2.37, 20.83, 40.91], [0.36, 1.12, 40.91], [2.42, 1.27, 40.91], [0.42, 22.29, 39.52], [0.43, 2.66, 39.44], [2.37, 1.22, 38.1], [0.36, 3.96, 38.04], [2.41, 20.89, 38.1], [0.4, 2.69, 36.61], [0.41, 22.27, 36.67], [2.37, 20.89, 35.13], [0.41, 1.05, 35.33], [2.38, 1.27, 35.37], [0.36, 22.39, 33.9], [0.42, 16.65, 53.51], [2.38, 15.26, 52.46], [0.4, 17.85, 52.25], [2.4, 18.22, 52.34], [0.42, 16.73, 50.83], [0.42, 19.6, 50.95], [2.38, 18.06, 49.44], [0.36, 20.77, 49.5], [2.41, 15.3, 49.49], [0.42, 19.53, 48.08], [0.42, 16.73, 48.04], [2.37, 15.22, 46.62], [0.36, 17.95, 46.62], [2.42, 18.1, 46.63], [0.42, 16.73, 45.22], [0.42, 19.53, 45.18], [2.37, 18.03, 43.77], [0.36, 20.76, 43.77], [2.42, 15.3, 43.77], [0.42, 19.53, 42.36], [0.42, 16.73, 42.32], [2.37, 15.22, 40.91], [0.36, 17.95, 40.91], [2.42, 18.1, 40.91], [0.43, 16.69, 39.5], [0.42, 19.48, 39.45], [2.37, 18.05, 38.09], [0.35, 20.77, 38.08], [2.43, 15.29, 38.1], [0.4, 19.58, 36.62], [0.42, 16.64, 36.64], [2.36, 15.29, 34.85], [0.41, 17.96, 35.39], [2.37, 18.21, 35.4], [0.37, 17.13, 33.82]], "largest_force_eV_per_A": 0.036}, "notes_on_the_results": {"warnings": ["BaTiO₃'s bare levels, and so the dipole, are those of its partly filled plane, and may be far from a real surface's. So may the line-up, where the crystals hardly bond.", "The joined cell has rearranged, moving an atom of S in InS by 2.1 Å and an atom of O in BaTiO₃ by 2.5 Å, and another search could end elsewhere.", "Alone, the slab of InS has rearranged, moving an atom of S by 1.9 Å. Its bare levels are that slab's, and the work is measured against it."]}, "run_times": ["structure search with the learned potential PET-MAD and D3 (240 atoms): 450 s on 16 vCPUs (Intel Xeon).", "r²SCAN+rVV10 potentials and edges of a bulk crystal in our DFT code, 2 runs (5 to 8 atoms): 8 to 10 s each on 16 vCPUs (Intel Xeon).", "HSE06 band edges of a bulk crystal in our DFT code, 2 runs (5 to 8 atoms): 6 to 8 s each on 16 vCPUs (AMD EPYC).", "r²SCAN+rVV10 relaxation of a slab in our DFT code (240 atoms): 2,313 s on 60 vCPUs (Intel Xeon).", "r²SCAN+rVV10 single point of a slab in our DFT code (240 atoms): 698 s on 60 vCPUs (Intel Xeon).", "r²SCAN+rVV10 relaxation of a slab in our DFT code, 2 runs (100 to 140 atoms): 192 to 202 s each on 16 vCPUs (AMD EPYC).", "r²SCAN+rVV10 single point of a slab in our DFT code, 2 runs (100 to 140 atoms): 135 to 184 s each on 16 vCPUs (AMD EPYC)."]}